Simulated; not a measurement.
{"formula": "AgInGa4Te8", "space_group": "C2", "property": "effective masses", "method": {"name": "r²SCAN+rVV10 without spin–orbit coupling or phonons, as the bare bands' conductivity masses, averaged over each edge's carriers at 300 K", "program": "The DFT code and BoltzTraP2 26.3.1", "known_error": "In our tests against HSE06 with spin–orbit coupling, r²SCAN's mean masses were 8% off for the electrons of 12 semiconductors and 13% off for the holes of nine, which were mostly too light."}, "notes": ["A carrier's mass is the harmonic mean over directions.", "The distance to the next band is the least at one k-point, among the states within 0.1 eV of the edge.", "Spin–orbit coupling on its heavy atoms can change the masses markedly.", "The remaining notes are on the crystal's structure and ground state.", "r²SCAN+rVV10 puts Cu's and Ag's filled d levels too high, so such a compound's gap is typically 0.6 to 1.1 eV too narrow, and can close.", "With spin–orbit coupling a gap in r²SCAN+rVV10 is usually too narrow, so it needn't be nearer the real one than the gap without."], "values": {"electron_mass_mₑ": 0.18, "electron_masses_by_direction_mₑ": {"along c": 0.15, "along a": 0.18, "along b": 0.23}, "electron_density_of_states_mass_mₑ": 0.19, "effective_density_of_conduction_states_at_300_K_per_cm3": 2.1e+18, "conduction_bottom_at": "Γ", "distance_to_the_next_conduction_band_eV": 0.66, "hole_mass_mₑ": 0.6, "hole_masses_by_direction_mₑ": {"at 4° from the normal to the bc plane": 0.35, "along b": 0.7, "at 4° from c": 1.4}, "hole_density_of_states_mass_mₑ": 0.8, "effective_density_of_valence_states_at_300_K_per_cm3": 1.8e+19, "valence_top_at": "Γ", "distance_to_the_next_valence_band_eV": 0.03}, "structure": {"cell": {"a": 8.652, "b": 11.828, "c": 8.65, "beta": 90.25}, "sites": [["Ag", "2a", 0, 0, 0], ["In", "2b", 0, 0.5052, 0.5], ["Ga", "2a", 0, 0.5145, 0], ["Ga", "2b", 0, 0.99, 0.5], ["Ga", "4c", 0.2379, 0.7528, 0.2463], ["Te", "4c", 0.0079, 0.366, 0.2352], ["Te", "4c", 0.0204, 0.8635, 0.7429], ["Te", "4c", 0.2319, 0.1395, 0.4861], ["Te", "4c", 0.2452, 0.6398, 0.9879]], "relaxed_in": "r²SCAN+rVV10", "starting_structure": "a guess, made by putting other elements into another crystal's structure, and relaxing or resizing it with learned potentials"}, "ground_state": {"method": "r²SCAN+rVV10", "program": "dft", "energy_above_hull_meV_per_atom": 0, "magnetic_order": "none"}, "run_times": {"this_property": ["r²SCAN+rVV10 single point with band energies, 6 runs (14 atoms, 63 k-points): from 24 s (bands at 44 k-points) to 85 s (bands at 264 k-points) on 16 vCPUs (AMD EPYC), summing to 6.8 min.", "BoltzTraP2, band interpolation and Boltzmann transport (14 atoms, 4 bands, 803 irreducible k-points): 20 s on 4 vCPUs (Intel Xeon).", "Together these used 1.8 vCPU-hours."]}}